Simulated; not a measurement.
{"series": "The 180° wall on (21-30), an IDB* with a kink every 2½ cells, whose step moves those kinks, in AlN, on its own relaxed lattice, with a defect at (0.333, 0.667, 0) of the non-polar parent's cell, in a supercell of 324 sites", "what_changes": "the defect", "about": "These values are gathered from the members' own records, and the series may have further members that aren't given here. A pair of members is compared in the methods that have both. The methods disagree on it if two put it in opposite orders, each by more than any stated margin, and it's otherwise too close to tell if one is within that margin. Signs are counted likewise. A percentage is null where the mean size is within the margin. Agreement between methods doesn't show that they're right.", "quantities": [{"quantity": "the defect's binding energy to the wall, in eV", "methods_and_checks": ["Plane-wave PAW DFT at 0 K in the DFT code. The structures are r²SCAN+rVV10's, and the other methods are single points on those, scaled to their own lattices. No measured binding energy was found. In cells of 1.5 to 2.25 times the area, those of 54 cases in wurtzites changed on average by 7% of their mean size (one more took another form), three in PbTiO₃ by 27% and nine in HfO₂ by 23%."], "members": [{"member": "B in place of Al, neutral", "r²SCAN+rVV10": 0.217, "r²SCAN": 0.223, "PBEsol": 0.2, "LDA": 0.197, "HSE06": 0.223}, {"member": "Ga in place of Al, neutral", "r²SCAN+rVV10": 0.002, "r²SCAN": 0.002, "PBEsol": 0.001, "LDA": 0.001, "HSE06": 0.002}, {"member": "Hf in place of Al, with a charge of +1", "r²SCAN+rVV10": 0.039, "r²SCAN": 0.031, "PBEsol": 0.06, "LDA": 0.062, "HSE06": 0.055}, {"member": "In in place of Al, neutral", "r²SCAN+rVV10": 0.026, "r²SCAN": 0.026, "PBEsol": 0.019, "LDA": 0.019, "HSE06": 0.024}, {"member": "Mg in place of Al, with a charge of −1", "r²SCAN+rVV10": 0.07, "r²SCAN": 0.064, "PBEsol": 0.075, "LDA": 0.079, "HSE06": 0.07}, {"member": "Sc in place of Al, neutral", "r²SCAN+rVV10": 0.08, "r²SCAN": 0.073, "PBEsol": 0.09, "LDA": 0.096, "HSE06": 0.083}, {"member": "Si in place of Al, with a charge of +1", "r²SCAN+rVV10": 0.097, "r²SCAN": 0.097, "PBEsol": 0.095, "LDA": 0.096, "HSE06": 0.099}, {"member": "Y in place of Al, neutral", "r²SCAN+rVV10": 0.082, "r²SCAN": 0.072, "PBEsol": 0.1, "LDA": 0.105, "HSE06": 0.093}, {"member": "Zr in place of Al, with a charge of +1", "r²SCAN+rVV10": 0.066, "r²SCAN": 0.057, "PBEsol": 0.088, "LDA": 0.094, "HSE06": 0.08}, {"member": "a vacancy of Al, with a charge of −3", "note": "At its lowest place the wall is partway through a step. Holding it there costs more for a larger area, so the binding depends on the defects' spacing.", "r²SCAN+rVV10": 0.761, "r²SCAN": 0.704, "PBEsol": 0.75, "LDA": 0.794, "HSE06": 0.717}], "agreement": {"margin": 0.02, "all methods": {"on_each_member's_sign": {"agree": 8, "disagree": 0, "too_close_to_tell": 2}, "on_each_pair's_order": {"agree": 32, "disagree": 0, "too_close_to_tell": 13}}, "r²SCAN against r²SCAN+rVV10": {"on_each_member's_sign": {"agree": 9, "disagree": 0, "too_close_to_tell": 1}, "on_each_pair's_order": {"agree": 36, "disagree": 0, "too_close_to_tell": 9}, "mean_difference": -0.0091, "mean_absolute_difference_as_percent_of_the_mean_size": 7.2, "mean_absolute_difference_in_changes_between_members_as_percent_of_their_mean_size": 8.3}, "PBEsol against r²SCAN+rVV10": {"on_each_member's_sign": {"agree": 8, "disagree": 0, "too_close_to_tell": 2}, "on_each_pair's_order": {"agree": 32, "disagree": 0, "too_close_to_tell": 13}, "mean_difference": 0.0038, "mean_absolute_difference_as_percent_of_the_mean_size": 7.9, "mean_absolute_difference_in_changes_between_members_as_percent_of_their_mean_size": 8.7}, "LDA against r²SCAN+rVV10": {"on_each_member's_sign": {"agree": 8, "disagree": 0, "too_close_to_tell": 2}, "on_each_pair's_order": {"agree": 32, "disagree": 0, "too_close_to_tell": 13}, "mean_difference": 0.0103, "mean_absolute_difference_as_percent_of_the_mean_size": 11.2, "mean_absolute_difference_in_changes_between_members_as_percent_of_their_mean_size": 10.8}, "HSE06 against r²SCAN+rVV10": {"on_each_member's_sign": {"agree": 9, "disagree": 0, "too_close_to_tell": 1}, "on_each_pair's_order": {"agree": 34, "disagree": 0, "too_close_to_tell": 11}, "mean_difference": 0.0006, "mean_absolute_difference_as_percent_of_the_mean_size": 6.8, "mean_absolute_difference_in_changes_between_members_as_percent_of_their_mean_size": 8.5}}}, {"quantity": "the barrier of the step through the defect, as the mean of its two directions, less the clean wall's, in eV", "methods_and_checks": ["Plane-wave PAW DFT at 0 K in the DFT code. The structures are r²SCAN+rVV10's, and the other methods are single points on those, scaled to their own lattices. These barriers are for a periodic cell, and none has been checked against a measurement. In AlN eight defects' effects on one changed by 100% of their mean size, on average, in a cell of twice the area."], "members": [{"member": "B in place of Al, neutral", "r²SCAN+rVV10": -0.269, "r²SCAN": -0.274, "PBEsol": -0.172, "LDA": -0.162, "HSE06": -0.223}, {"member": "Ga in place of Al, neutral", "r²SCAN+rVV10": -0.011, "r²SCAN": -0.011, "PBEsol": -0.008, "LDA": -0.007, "HSE06": -0.01}, {"member": "Hf in place of Al, with a charge of +1", "r²SCAN+rVV10": -0.455, "r²SCAN": -0.452, "PBEsol": -0.414, "LDA": -0.432, "HSE06": -0.462}, {"member": "In in place of Al, neutral", "r²SCAN+rVV10": -0.129, "r²SCAN": -0.126, "PBEsol": -0.114, "LDA": -0.118, "HSE06": -0.118}, {"member": "Mg in place of Al, with a charge of −1", "r²SCAN+rVV10": -0.299, "r²SCAN": -0.296, "PBEsol": -0.272, "LDA": -0.286, "HSE06": -0.293}, {"member": "Sc in place of Al, neutral", "r²SCAN+rVV10": -0.226, "r²SCAN": -0.222, "PBEsol": -0.205, "LDA": -0.217, "HSE06": -0.221}, {"member": "Si in place of Al, with a charge of +1", "r²SCAN+rVV10": 0.187, "r²SCAN": 0.188, "PBEsol": 0.166, "LDA": 0.156, "HSE06": 0.189}, {"member": "Y in place of Al, neutral", "r²SCAN+rVV10": -0.317, "r²SCAN": -0.314, "PBEsol": -0.294, "LDA": -0.307, "HSE06": -0.311}, {"member": "Zr in place of Al, with a charge of +1", "r²SCAN+rVV10": -0.505, "r²SCAN": -0.503, "PBEsol": -0.461, "LDA": -0.482, "HSE06": -0.505}], "agreement": {"margin": 0.02, "all methods": {"on_each_member's_sign": {"agree": 8, "disagree": 0, "too_close_to_tell": 1}, "on_each_pair's_order": {"agree": 34, "disagree": 1, "too_close_to_tell": 1}}, "r²SCAN against r²SCAN+rVV10": {"on_each_member's_sign": {"agree": 8, "disagree": 0, "too_close_to_tell": 1}, "on_each_pair's_order": {"agree": 35, "disagree": 0, "too_close_to_tell": 1}, "mean_difference": 0.00156, "mean_absolute_difference_as_percent_of_the_mean_size": 1.0, "mean_absolute_difference_in_changes_between_members_as_percent_of_their_mean_size": 1.1}, "PBEsol against r²SCAN+rVV10": {"on_each_member's_sign": {"agree": 8, "disagree": 0, "too_close_to_tell": 1}, "on_each_pair's_order": {"agree": 34, "disagree": 1, "too_close_to_tell": 1}, "mean_difference": 0.0278, "mean_absolute_difference_as_percent_of_the_mean_size": 12.2, "mean_absolute_difference_in_changes_between_members_as_percent_of_their_mean_size": 14.4}, "LDA against r²SCAN+rVV10": {"on_each_member's_sign": {"agree": 8, "disagree": 0, "too_close_to_tell": 1}, "on_each_pair's_order": {"agree": 34, "disagree": 1, "too_close_to_tell": 1}, "mean_difference": 0.0188, "mean_absolute_difference_as_percent_of_the_mean_size": 9.6, "mean_absolute_difference_in_changes_between_members_as_percent_of_their_mean_size": 14.1}, "HSE06 against r²SCAN+rVV10": {"on_each_member's_sign": {"agree": 8, "disagree": 0, "too_close_to_tell": 1}, "on_each_pair's_order": {"agree": 34, "disagree": 0, "too_close_to_tell": 2}, "mean_difference": 0.00778, "mean_absolute_difference_as_percent_of_the_mean_size": 3.5, "mean_absolute_difference_in_changes_between_members_as_percent_of_their_mean_size": 5.7}}}, {"quantity": "the highest climb to pass the defect, in the harder direction, less the clean wall's barrier, in eV", "methods_and_checks": ["Plane-wave PAW DFT at 0 K in the DFT code. The structures are r²SCAN+rVV10's, and the other methods are single points on those, scaled to their own lattices. These barriers are for a periodic cell, and none has been checked against a measurement. In AlN eight defects' effects on one changed by 100% of their mean size, on average, in a cell of twice the area."], "members": [{"member": "B in place of Al, neutral", "r²SCAN+rVV10": 0.217, "r²SCAN": 0.223, "PBEsol": 0.2, "LDA": 0.198, "HSE06": 0.223}, {"member": "Ga in place of Al, neutral", "r²SCAN+rVV10": 0.122, "r²SCAN": 0.122, "PBEsol": 0.106, "LDA": 0.11, "HSE06": 0.114}, {"member": "Hf in place of Al, with a charge of +1", "r²SCAN+rVV10": 0.04, "r²SCAN": 0.032, "PBEsol": 0.06, "LDA": 0.062, "HSE06": 0.055}, {"member": "In in place of Al, neutral", "r²SCAN+rVV10": 0.199, "r²SCAN": 0.196, "PBEsol": 0.177, "LDA": 0.181, "HSE06": 0.183}, {"member": "Mg in place of Al, with a charge of −1", "r²SCAN+rVV10": 0.105, "r²SCAN": 0.097, "PBEsol": 0.113, "LDA": 0.115, "HSE06": 0.106}, {"member": "Sc in place of Al, neutral", "r²SCAN+rVV10": 0.166, "r²SCAN": 0.159, "PBEsol": 0.158, "LDA": 0.169, "HSE06": 0.161}, {"member": "Si in place of Al, with a charge of +1", "r²SCAN+rVV10": 0.252, "r²SCAN": 0.249, "PBEsol": 0.233, "LDA": 0.229, "HSE06": 0.253}, {"member": "Y in place of Al, neutral", "r²SCAN+rVV10": 0.166, "r²SCAN": 0.151, "PBEsol": 0.178, "LDA": 0.187, "HSE06": 0.172}, {"member": "Zr in place of Al, with a charge of +1", "r²SCAN+rVV10": 0.066, "r²SCAN": 0.057, "PBEsol": 0.089, "LDA": 0.094, "HSE06": 0.081}, {"member": "a vacancy of Al, with a charge of −3", "note": "At its lowest place the wall is partway through a step. Holding it there costs more for a larger area, so the binding depends on the defects' spacing.", "r²SCAN+rVV10": 0.793, "r²SCAN": 0.736, "PBEsol": 0.794, "LDA": 0.836, "HSE06": 0.756}], "agreement": {"margin": 0.02, "all methods": {"on_each_member's_sign": {"agree": 10, "disagree": 0}, "on_each_pair's_order": {"agree": 38, "disagree": 0, "too_close_to_tell": 7}}, "r²SCAN against r²SCAN+rVV10": {"on_each_member's_sign": {"agree": 10, "disagree": 0}, "on_each_pair's_order": {"agree": 42, "disagree": 0, "too_close_to_tell": 3}, "mean_difference": -0.0104, "mean_absolute_difference_as_percent_of_the_mean_size": 5.5, "mean_absolute_difference_in_changes_between_members_as_percent_of_their_mean_size": 8.1}, "PBEsol against r²SCAN+rVV10": {"on_each_member's_sign": {"agree": 10, "disagree": 0}, "on_each_pair's_order": {"agree": 39, "disagree": 0, "too_close_to_tell": 6}, "mean_difference": -0.0018, "mean_absolute_difference_as_percent_of_the_mean_size": 6.9, "mean_absolute_difference_in_changes_between_members_as_percent_of_their_mean_size": 10.2}, "LDA against r²SCAN+rVV10": {"on_each_member's_sign": {"agree": 10, "disagree": 0}, "on_each_pair's_order": {"agree": 38, "disagree": 0, "too_close_to_tell": 7}, "mean_difference": 0.0055, "mean_absolute_difference_as_percent_of_the_mean_size": 9.4, "mean_absolute_difference_in_changes_between_members_as_percent_of_their_mean_size": 13.9}, "HSE06 against r²SCAN+rVV10": {"on_each_member's_sign": {"agree": 10, "disagree": 0}, "on_each_pair's_order": {"agree": 41, "disagree": 0, "too_close_to_tell": 4}, "mean_difference": -0.0022, "mean_absolute_difference_as_percent_of_the_mean_size": 5.2, "mean_absolute_difference_in_changes_between_members_as_percent_of_their_mean_size": 8.9}}}]}